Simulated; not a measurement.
{"formula": "CaCeI6", "space_group": "C2/c", "property": "orbital make-up of the electronic states", "method": {"name": "r²SCAN+rVV10, with Löwdin's projections of the states", "program": "our DFT code", "known_error": "In our tests on 61 crystals, our DFT code and VASP agreed within 0.05 eV on a centre and 1 point on a share nine times in ten, but another choice of orbitals often changes a share by 10 to 60% of itself, and typically moves a centre by 0.1 eV, or by 0.3 for an early metal's d and 0.7 for a metal's p."}, "notes": ["Our DFT code projects the states on free atoms' orbitals, made orthogonal by Löwdin's method, and our own script averages over energy, so counts and shares are approximate.", "A shell's centre is the mean energy of the middle 80% of its filled states, over all its element's atoms, and its marks are the means around their 10% and 90% points. Its count includes its share of the bonds, so a formally empty shell has one too.", "Energies are from the valence-band top, and states are counted down to −12 eV, or −17 for Ce 5d and I 5p. A shell may have gaps between its marks, so its centre is a mean and needn't be a level. Weight in a distant band can pull a mark far out, and the centre too.", "The shares of the highest filled and the lowest empty state are means over any states that are degenerate with them. Those within 0.3 eV can differ, since a flatter band nearby can outweigh that state.", "The rest of the states lies in shells that aren't named, such as most elements' outer s, or in no orbital, as between the atoms. Most metals' empty p shells aren't projected on, so their neighbours' counts and shares take in part of that weight.", "The empty d shell of Ca is projected on for the shares, and not for the counts.", "The d shells of Ca and Ce are wide enough to take in part of the neighbours' states, so their weight in the filled states can be too high.", "These states are calculated without spin–orbit coupling, which would split Ce 4f and I 5p.", "The remaining notes are on the crystal's structure and ground state.", "r²SCAN leaves the 4f electron of trivalent Ce at the Fermi level, which can make an insulator a metal. A partly filled 4f shell has several states in r²SCAN, and a calculation can end in one that is up to 0.1 eV per atom above the lowest."], "caution": "The crystal's structure or ground state is in some doubt; see the notes after the results.", "structure": {"cell": {"a": 7.595, "b": 13.139, "c": 14.147, "beta": 100.29}, "sites": [["Ca", "4e", 0, 0.0832, 0.25], ["Ce", "4e", 0, 0.4164, 0.25], ["I", "8f", 0.1182, 0.2545, 0.1224], ["I", "8f", 0.12, 0.4207, 0.625], ["I", "8f", 0.1337, 0.0834, 0.6232]], "relaxed_in": "r²SCAN+rVV10", "starting_structure": "a guess, made by putting other elements into another crystal's structure, and relaxing or resizing it with learned potentials"}, "values": {"filled_shells": {"Ce 5d": {"electrons_per_atom": 2.1, "centre_eV": null, "lower_mark_eV": null, "upper_mark_eV": -1.0}, "Ce 4f": {"electrons_per_atom": 1.1, "centre_eV": -0.63, "lower_mark_eV": -1.3, "upper_mark_eV": -0.2}, "I 5p": {"electrons_per_atom": 5.3, "centre_eV": -1.21, "lower_mark_eV": -2.2, "upper_mark_eV": -0.3}}, "shares_within_0.3_eV_of_the_valence_band_top_percent": {"I 5p": 91, "Ce 4f": 6, "Ca 3d": 1, "Ce 5d": 1, "the rest": 1}, "shares_within_0.3_eV_of_the_conduction_band_bottom_percent": {"Ce 4f": 95, "I 5p": 4}, "shares_of_the_highest_filled_state_percent": {"I 5p": 89, "Ce 4f": 9, "Ca 3d": 1, "Ce 5d": 1}, "shares_of_the_lowest_empty_state_percent": {"Ce 4f": 100}}, "ground_state": {"method": "r²SCAN+rVV10", "program": "our DFT code", "energy_above_hull_meV_per_atom": 44, "magnetic_order": "none"}, "notes_on_the_results": {"notes": ["Part of Ce 5d lies far down, among the s bands, which pull its lower mark down to −10.3 eV, and can pull its centre too, which comes out at −2.53 eV, so neither is given as a value.", "The remaining notes are on the crystal's structure and ground state.", "At its size, the gap in r²SCAN+rVV10 is typically 20 to 40% too narrow, by our tests, and can be under half the real one.", "Its Ce comes out tetravalent, with no moment, which is doubtful in a compound without N, O, F or Cl: in our tests Ce was trivalent in all 30 such compounds that had a gap and a measured structure, though most of their formulas ask for that. So the real crystal, if it exists, may have moments on Ce, and then a narrower gap or none, whatever the method's usual error."]}, "run_times": {"this_property": ["Our DFT code, r²SCAN+rVV10 single point with density of states, 2 runs (16 atoms, 75 k-points, 324-point k-mesh for the density of states): 2.3 to 2.8 min each on 16 vCPUs (Intel Xeon).", "Of these, the runs added for the analysis of the shells (methods run: r²SCAN+rVV10) used 37 vCPU-minutes.", "Of these, the runs added for the analysis of the band edges (methods run: r²SCAN+rVV10) used 44 vCPU-minutes.", "A calculation may also rest on runs that weren't added for it."]}}